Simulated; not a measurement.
{"formula": "Mn3C", "space_group": "P6_322", "property": "altermagnetism and spin splitting", "method": {"name": "r²SCAN", "program": "dft", "known_error": "Its classing of a given order agreed with a second analysis for all 137 antiferromagnets in our tests, so it is as sure as the calculated order and structure."}, "notes": ["The remaining notes are on the crystal's structure and ground state.", "r²SCAN can give a metal moments that are too large, or that the real one lacks, and can choose the wrong order."], "caution": "The crystal's structure or ground state is in some doubt; see the notes after the results.", "structure": {"cell": {"a": 4.903, "c": 4.511}, "sites": [["Mn", "6g", 0.3278, 0, 0], ["C", "2c", "1/3", "2/3", 0.25]], "relaxed_in": "r²SCAN", "starting_structure": "a guess, made by putting other elements into another crystal's structure, and relaxing or resizing it with learned potentials"}, "values": {"is_altermagnet": false, "largest_spin_moment_within_a_sphere_μB": 2.91, "best_other_order_less_best_altermagnet_meV_per_magnetic_atom": -21}, "ground_state": {"method": "r²SCAN", "program": "dft", "energy_above_hull_meV_per_atom": 60, "magnetic_order": "antiferromagnetic"}, "notes_on_the_results": {"notes": ["In the calculated order, spins are opposed in 2/3 of the Mn–Mn pairs at 2.77 Å and in 2/3 at 2.82 Å. The real crystal's pattern can be another.", "It isn't an altermagnet, since a translation takes one spin's atoms to the other's, which makes the two spins' bands the same at every k-point. Of the orders that were searched, the best altermagnet lies 21 meV per Mn higher. That compares the best order of each sort on the structure and k-points of the search's rougher runs, and so leaves out what each gains by relaxing.", "The remaining notes are on the crystal's structure and ground state.", "In its magnetic order, a distortion strains the crystal by up to 1.7% and shifts atoms by up to 0.08 Å, which is averaged out in the structure that is given."]}}